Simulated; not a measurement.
{"formula": "Fe3NiSi4", "space_group": "R3", "property": "magnetic ground state among collinear orders", "method": {"name": "r²SCAN", "program": "dft", "known_error": "On metals of V to Ni other than oxides and halides in our tests, it told rightly whether a magnet has a net moment or is an antiferromagnet in 82 of 96, made strong magnets' net moments 14% too large on average, and gave moments to 13 of 22 that have no magnetic order. Its competing phases and elements may have used any of our builds. Put on one zero, their energies agreed within 0.13 meV per atom in nine of ten, but about one magnetic run in fifty ended in another state."}, "notes": ["The moments are spins alone, and a site's is that within a sphere whose radius is about 0.4 of its atom's shortest bond.", "A label such as Si1 counts that element's sites, in the structure's order.", "Moments that are too large can reverse the polarisation's sign, as they do in iron.", "In our tests r²SCAN made most magnetic metals' net moments too large, a few by over half. A weak moment can be several times too large, and even a large one may not be real."], "caution": "Some of these results are doubtful; see the notes after them.", "values": {"magnetic_order": "ferromagnetic", "kind_of_order_is_decided_in_this_method": true, "net_moment_μB_per_formula_unit": 2.12, "magnetisation_T": 0.29, "site_moments_μB": {"Fe": 0.76, "Ni": 0.19, "Si1": -0.04, "Si2": -0.04}, "list_of_orders": [{"order": "parallel spins", "energy_meV_per_magnetic_atom": 0}, {"order": "spins opposed in 2/3 of the Fe–Fe pairs at 2.71 Å and none at 2.76 Å (0.5 to 1.2 μB on Fe and no moment on Ni)", "energy_meV_per_magnetic_atom": 27}, {"order": "spins opposed in none of the Fe–Ni pairs at 2.70 Å, none of the Fe–Fe pairs at 2.71 Å, all at 2.76 Å and half of the Fe–Ni pairs at 4.01 Å (0.9 μB on only 2/3 of the Fe and 0.3 μB on Ni)", "energy_meV_per_magnetic_atom": 28}]}, "structure": {"cell": {"a": 6.237, "c": 7.702}, "sites": [["Fe", "9b", 0.019, 0.7545, 0], ["Ni", "3a", 0, 0, 0.5214], ["Si", "3a", 0, 0, 0.2181], ["Si", "9b", 0.1009, 0.3952, 0.4371]], "relaxed_in": "r²SCAN", "starting_structure": "a guess, made by putting other elements into another crystal's structure, and relaxing or resizing it with learned potentials"}, "ground_state": {"method": "r²SCAN", "program": "dft", "energy_above_hull_meV_per_atom": 0}, "notes_on_the_results": {"notes": ["By their coarse meshes of k-points, the list's energies can be several meV off.", "The polarisation is averaged over about 0.1 eV, and is negative since it favours the minority spin.", "This is the lowest state found from 16 collinear starts. The list's distances and energies, per Fe, are from rougher runs with fewer k-points, on the structure relaxed from parallel spins. With the two compared states relaxed and with the full k-points, the best other state lies 20 meV per Fe higher. The list leaves out further states, from +33 up.", "The minority spin has a gap of 0.20 eV, with the Fermi level within 0.05 eV of its lower edge."]}}